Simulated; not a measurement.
{"formula": "Ca2AgGe3", "space_group": "Fddd", "property": "orbital make-up of the electronic states", "method": {"name": "r²SCAN, with Löwdin's projections of the states", "program": "our DFT code", "known_error": "In our tests on 61 crystals, our DFT code and VASP agreed within 0.05 eV on a centre and 1 point on a share nine times in ten, but another choice of orbitals often changes a share by 10 to 60% of itself, and typically moves a centre by 0.1 eV, or by 0.3 for an early metal's d and 0.7 for a metal's p."}, "notes": ["Our DFT code projects the states on free atoms' orbitals, made orthogonal by Löwdin's method, and our own script averages over energy, so counts and shares are approximate.", "A shell's centre is the mean energy of the middle 80% of its filled states, over all its element's atoms, and its marks are the means around their 10% and 90% points. Its count includes its share of the bonds, so a formally empty shell has one too.", "Energies are from the Fermi level, and states are counted down to −12 eV, or −17 for Ge 4s and Ge 4p. A shell may have gaps between its marks, so its centre is a mean and needn't be a level. Weight in a distant band can pull a mark far out, and the centre too.", "Densities of states are of both spins, and are converged to about 5%, except beside narrow peaks and in dips. Those at the Fermi level are averaged over about 0.1 eV, so beside a steep edge they take in its tail.", "The rest of the states lies in shells that aren't named, such as most elements' outer s, or in no orbital, as between the atoms. Most metals' empty p shells aren't projected on, so their neighbours' counts and shares take in part of that weight.", "The empty d shell of Ca is projected on for the shares, and not for the counts.", "The d shell of Ca is wide enough to take in part of the neighbours' states, so its weight at the Fermi level can be too high."], "caution": "The crystal's structure or ground state is in some doubt; see the notes after the results.", "values": {"filled_shells": {"Ag 4d": {"electrons_per_atom": 9.8, "centre_eV": -5.61, "lower_mark_eV": -6.3, "upper_mark_eV": -4.7}, "Ge 4s": {"electrons_per_atom": 1.5, "centre_eV": -9.03, "lower_mark_eV": -11.4, "upper_mark_eV": -3.9}, "Ge 4p": {"electrons_per_atom": 3.4, "centre_eV": -2.98, "lower_mark_eV": -7.3, "upper_mark_eV": -0.7}}, "states_at_the_fermi_level_per_eV_per_atom": 0.19, "mean_states_per_eV_per_atom_in_ranges_from_the_fermi_level": {"−1.5 to 0 eV": 0.31, "−0.3 to 0 eV": 0.26, "0 to 0.3 eV": 0.17, "0 to 1.5 eV": 0.31}, "shares_at_the_fermi_level_percent": {"Ge 4p": 51, "Ca 3d": 35, "Ge 4s": 2, "Ag 4d": 2, "the rest": 9}, "states_at_the_fermi_level_per_eV_per_atom_of_its_element": {"Ca 3d": 0.2, "Ag 4d": 0.023, "Ge 4s": 0.008, "Ge 4p": 0.2}}, "structure": {"origin_choice": 2, "cell": {"a": 8.55, "b": 14.81, "c": 17.221}, "sites": [["Ca", "16g", 0.125, 0.125, 0.002], ["Ca", "16g", 0.125, 0.125, 0.4995], ["Ag", "16f", 0.125, 0.2914, 0.125], ["Ge", "16f", 0.125, 0.4606, 0.125], ["Ge", "32h", 0.1196, 0.2933, 0.885]], "relaxed_in": "r²SCAN", "starting_structure": "a guess, made by putting other elements into another crystal's structure, and relaxing or resizing it with learned potentials"}, "ground_state": {"method": "r²SCAN", "program": "our DFT code", "energy_above_hull_meV_per_atom": 2, "magnetic_order": "none"}, "notes_on_the_results": {"notes": ["Within 1.5 eV of the Fermi level the density of states, per eV and atom and averaged over about 0.1 eV, is highest (0.50) at the upper end of that range. Within 1.5 eV of the Fermi level it is lowest (0.16) at +0.10 eV.", "The remaining notes are on the crystal's structure and ground state.", "Learned potentials relaxed some other structures of this formula and put them higher, and DFT didn't calculate them, so one may still be lower."]}, "run_times": {"this_property": ["Our DFT code, r²SCAN single point with density of states, 2 runs (24 atoms, 5×5×5 k-mesh, 10×10×10 k-mesh for the density of states): 1.7 to 1.9 min each on 16 vCPUs.", "Of these, the runs added for the analysis of the shells (methods run: r²SCAN) used 27 vCPU-minutes.", "Of these, the runs added for the analysis of the Fermi level (methods run: r²SCAN) used 31 vCPU-minutes.", "A calculation may also rest on runs that weren't added for it."]}}